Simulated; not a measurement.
{"series": "Adsorption of the hydrides of C, N, O and F on fluorinated α-Al₂O₃(0001), with 5.1 terminal F and 5.1 bridging F per nm²", "what_changes": "the element", "about": "These values are gathered from the members' own records, and the series may have further members that aren't given here. A pair of members is compared in the methods that have both. The methods disagree on it if two put it in opposite orders, each by more than any stated margin, and it's otherwise too close to tell if one is within that margin. Signs are counted likewise. A percentage is null where the mean size is within the margin. Agreement between methods doesn't show that they're right.", "quantities": [{"quantity": "adsorption energy, in eV", "methods_and_checks": ["Plane-wave PAW DFT, with one adsorbate in a periodic slab's cell. A learned potential proposed the poses, r²SCAN+rVV10 relaxed the best, and the other functionals took its lowest structure, which they relaxed again on metals and left as it was elsewhere, so another form may be lower in them. Each value is for the lowest structure found in which the adsorbate stays whole, counted from the clean slab and the free adsorbate, and is negative for binding. A member that reacted in every start, or in effect in its lowest structure, is missing. Reactions weren't searched for and no barrier was calculated, so a member with no remark on a lower product may be only metastable too. Members can also differ in their cell, as each one's coverage shows, and unlike surfaces in their slab's thickness and in how fully they're ended."], "members": [{"member": "CH4", "note": "0.7 per nm²; no bond to the surface; its class is unchecked against measurements", "r²SCAN+rVV10": -0.15, "rev-vdW-DF2": -0.08, "RPBE-D3": -0.11, "HSE06-D3": -0.13, "ωB97M-V": -0.14}, {"member": "NH3", "note": "0.7 per nm²; N bonded to the surface's Al at 1.99 Å, hydrogen-bonded, with 1 Al–F bond of the slab opened; its class is unchecked against measurements", "r²SCAN+rVV10": -1.71, "rev-vdW-DF2": -1.55, "RPBE-D3": -1.44, "HSE06-D3": -1.65, "ωB97M-V": -1.66}, {"member": "H2O", "note": "0.7 per nm²; O bonded to the surface's Al at 1.89 Å, hydrogen-bonded, with 1 Al–F bond of the slab opened; its class is unchecked against measurements", "r²SCAN+rVV10": -1.46, "rev-vdW-DF2": -1.27, "RPBE-D3": -1.08, "HSE06-D3": -1.34, "ωB97M-V": -1.4}, {"member": "HF", "note": "0.7 per nm²; F bonded to the surface's Al at 1.88 Å, hydrogen-bonded, with 1 Al–F bond of the slab opened; its class is unchecked against measurements", "r²SCAN+rVV10": -0.9, "rev-vdW-DF2": -0.71, "RPBE-D3": -0.5, "HSE06-D3": -0.72, "ωB97M-V": -0.8}], "agreement": {"margin": 0.05, "all methods": {"on_each_member's_sign": {"agree": 4, "disagree": 0}, "on_each_pair's_order": {"agree": 6, "disagree": 0}}, "rev-vdW-DF2 against r²SCAN+rVV10": {"on_each_member's_sign": {"agree": 4, "disagree": 0}, "on_each_pair's_order": {"agree": 6, "disagree": 0}, "mean_difference": 0.152, "mean_absolute_difference_as_percent_of_the_mean_size": 14.5, "mean_absolute_difference_in_changes_between_members_as_percent_of_their_mean_size": 7.4}, "RPBE-D3 against r²SCAN+rVV10": {"on_each_member's_sign": {"agree": 4, "disagree": 0}, "on_each_pair's_order": {"agree": 6, "disagree": 0}, "mean_difference": 0.272, "mean_absolute_difference_as_percent_of_the_mean_size": 25.8, "mean_absolute_difference_in_changes_between_members_as_percent_of_their_mean_size": 22.7}, "HSE06-D3 against r²SCAN+rVV10": {"on_each_member's_sign": {"agree": 4, "disagree": 0}, "on_each_pair's_order": {"agree": 6, "disagree": 0}, "mean_difference": 0.095, "mean_absolute_difference_as_percent_of_the_mean_size": 9.0, "mean_absolute_difference_in_changes_between_members_as_percent_of_their_mean_size": 10.3}, "ωB97M-V against r²SCAN+rVV10": {"on_each_member's_sign": {"agree": 4, "disagree": 0}, "on_each_pair's_order": {"agree": 6, "disagree": 0}, "mean_difference": 0.055, "mean_absolute_difference_as_percent_of_the_mean_size": 5.2, "mean_absolute_difference_in_changes_between_members_as_percent_of_their_mean_size": 5.3}}}]}